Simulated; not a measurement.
{"film": "amorphous In–Ga–Zn oxide (In:Ga:Zn = 2:1:3)", "defect": "one H in an oxygen vacancy", "series": "Single H atoms in oxygen vacancies in amorphous In–Ga–Zn oxide (In:Ga:Zn = 2:1:3), from site to site", "method": "Plane-wave PAW DFT in our DFT code, at the one k-point (¼, ¼, ¼) and at the film's own fixed lattice. r²SCAN found the structures, with the middle of a smooth cutoff at 330 eV in the searches and then at 540 eV. HSE06, DD-PBE0 and HISS are single points at those structures, at 510 eV. DD-PBE0 has 1/ε∞ = 0.26 of exact exchange, by the film's calculated ε∞, and HISS is a double range-separated hybrid. An even number of electrons was relaxed without spin, and then tested for a lower magnetic state in r²SCAN, but in the hybrids only at saddles with a narrow gap. \"HSE06, relaxed\" is no single point, but has each structure converged again in HSE06. At each charge DFT relaxed starting structures about the site, and for a full shell that stayed there a learned potential proposed more. The lowest form at the site was taken, which needn't be the lowest in the cell. Where hops were searched, it then settled, step by step, into any lower minimum that it reaches with its electrons kept, either over less than 0.2 eV or, if that minimum is no hop away, by a way no higher than its lowest hop. Values are for the settled form unless they say otherwise. Only forms with the H on metal were searched, and a hydroxyl beside trapped electrons may lie lower. Further electrons count as the defect's if a metal within 4.2 Å of the H has a good share of them, so their trap may be a new bond beside it. Some starts at −1 moved metals or an O by 1 to 3 Å to make room for one, and how fast such a form arises is unknown. The learned potential followed up only the first round of those starts, and only where that gave a new or lower form. A hop moves an O or H by over 1.5 Å to another site, or changes what an H is bonded to. It keeps any trapped electrons at every minimum and saddle on its way, and in r²SCAN has a barrier back of at least 0.15 eV. Its barrier is r²SCAN's highest saddle over the start, with no zero-point energy or correction for images. Where it has several, those within 0.1 eV of that one were tested too, and some lower ones, as where its prefactor is large. Its rate adds the waiting time over any of them that lengthens the wait by a quarter or more in some method. An untested one may still be the slowest. A rate is along that one way, and counts no time in any minimum but the start. A hop's end may fall further. A single hop may be undone, so these aren't the activation energies of diffusion. Climbing-image nudged elastic bands (NEBs) ran towards the likeliest neighbouring minima. A saddle was sought at each hump, and any that converged was relaxed down both sides, until saddles, or NEBs with no hump, joined the two ends, or a few rounds had run. The lowest hops found are given, with each sort of end in turn. Rates are from harmonic transition-state theory with quantum modes and no thermal expansion, times Skodje and Truhlar's tunnelling factor for a parabolic barrier. A prefactor is one saddle's rate divided by exp(−barrier/kT), so it includes the zero-point energy, which the barrier leaves out. Every method's rate has r²SCAN's prefactor, in which any other mode within 15 cm⁻¹ of zero counts as 15. The modes are the whole cell's, at the lower cutoff. Structures and charges are r²SCAN's. In, Ga and Zn count as bonded to O within 2.65, 2.35 and 2.5 Å, and to H within 2.45, 2.2 and 2.25. A bond to O is broken or made if it passes that by 0.15 Å on both sides. Coordinates are in Å from the O, the vacant site, the H or the middle of two H.", "film's_making": "The film is modelled by 7 cubic, periodic and stoichiometric cells of 162 atoms, with no surface and no hydrogen of their own. A learned potential cooled each from a melt, at 10 K/ps from 1,900 to 700 K, at no pressure. 3 more of this film's cells were dropped for beginning to crystallise. r²SCAN relaxed the cells to zero pressure, though a cube keeps a shear stress of about 1 GPa, and aged them: it put a vacancy (neutral, and +2) or a proton at each O, or a hydride beside each metal atom, relaxed, undid that and relaxed again, and kept any form that was over 0.04 eV lower with no O–O or metal–metal bond. A wider search can still find lower ones. A sputtered or ALD film isn't made so, and its structure may differ.", "known_errors": "At 34 sites r²SCAN's search was repeated with twice the effort and another seed. Of their 50 lowest barriers, 37 stayed within 0.05 eV. The rest moved by a median of 24%, and three several-fold, mostly as the defect began in another form. At the full cutoff and with opposite finite differences, 12 hops' r²SCAN prefactors moved by 0.08 of a decade (root mean square; 20%), but the harmonic approximation itself wasn't tested. Converged again in cells eight times as large, in r²SCAN at the lower cutoff, 61 barriers moved by 0.10 eV (root mean square; 12% of their mean), and most where the defect rearranges the film widely. Nine more had saddles whose filled level lay over r²SCAN's conduction edge or within 0.3 eV of it, and at least four of those ionised. Even with their electrons kept at the defect, the nine fell by 25% on average (17% in HSE06 at those structures), and two by over 75%. At the same structures, 31 r²SCAN barriers differed in VASP by 0.05 eV (root mean square; 6%). Against the RPA at the same structures, 36 barriers of defects with H were on average 12% lower in r²SCAN, and 7 to 8% in HSE06 and DD-PBE0, while HISS's scattered by 12%. For 24 of bare vacancies, the root mean square difference was 5% in HSE06 and DD-PBE0, 10% in r²SCAN and 14% in HISS.", "lab_check": "We found no measured barrier or rate that is known to be this defect's, so these values are unchecked. Models of films' anneals and transistors' drift that were built on like calculations have missed their tests against measurements.", "cell": {"atoms": "In24 Ga12 Zn36 O90", "side_Å": 12.71, "film's_density_g/cm³": 6.06}, "site": "cell 5, site 106 (In2GaZn), an O that was chosen at random, apart from its cell's others", "charges": [{"charge": "+1", "start": {"vacant_O_site_in_the_perfect_film": {"its_metals_(and_how_many_O_each_has)": "Ga at 1.87 Å (5 O), In at 2.14 Å (6 O), Zn at 2.22 Å (5 O), In at 2.25 Å (6 O)", "Bader_charge_e": -1.32, "electron's_potential_energy_over_the_mean_at_O_eV": -0.01}, "hydrogen_is": "H on metal", "hydrogen": [{"nearest_O_Å": 2.729, "its_metals": "Ga at 1.65 Å (4 O), In at 2.16 Å (5 O)", "Bader_charge_e": -0.49}]}, "search": "36 relaxations at neighbouring places, 23 NEBs and 33 saddles", "hops": [{"hop": "H moves among the metals", "saddles_on_the_way": 2, "at_the_highest": "a rearrangement on the way", "H_moves_Å": [2.34], "film's_change": {"furthest_move": "O by 1.69 Å", "move_over_0.5_Å": "1 O and 1 Ga", "bonds_broken": "1 In–O", "bonds_made": "1 In–O"}, "saddle": {"its_unstable_mode_moves_most": "O", "hydrogen": [{"nearest_O_Å": 2.624, "its_metals": "Ga at 1.66 Å (4 O), In at 2.16 Å (5 O)", "Bader_charge_e": -0.48}], "moving_O's_metals": "Ga at 1.81 Å (4 O), Zn at 1.97 Å (4 O)", "atoms_within_3.5_Å_of_the_moving_O_xyz": "O 0.00 0.00 0.00; Ga 1.11 0.02 1.43; Zn -1.66 -0.34 1.00; O -0.55 0.15 2.73; In 0.24 2.66 -1.06; O 2.89 -0.40 0.23; O -0.96 -2.43 -1.47; In 0.81 -2.95 -0.61; O 1.89 1.66 1.89; H 1.79 -1.04 2.52; O -3.32 0.57 0.30; Ga -1.30 -1.31 -2.86; O -1.87 2.71 -0.86; O -0.32 3.12 1.49", "imaginary_wavenumber_cm⁻¹": 121}, "end": {"hydrogen_is": "H on metal", "hydrogen": [{"nearest_O_Å": 2.598, "its_metals": "Ga at 1.71 Å (4 O), In at 1.96 Å (4 O)", "Bader_charge_e": -0.44}]}, "end_over_the_start_eV": {"r²SCAN": 0.47, "HSE06": 0.56, "DD-PBE0": 0.57, "HISS": 0.72, "HSE06, relaxed": 0.51}, "barrier_eV": {"r²SCAN": 0.71, "HSE06": 0.79, "DD-PBE0": 0.8, "HISS": 0.92, "HSE06, relaxed": 0.78}, "barrier's_range_across_methods": {"eV": 0.2, "percent_of_their_mean": 26}, "zero-point_change_eV": -0.04, "rates": {"100 °C": {"prefactor_THz": 25.0, "log10_of_the_rate_per_second": {"r²SCAN": 3.8, "HSE06": 2.7, "DD-PBE0": 2.5, "HISS": 1.0, "HSE06, relaxed": 2.8}, "range_in_decades": 2.8, "H's_rate_over_D's": 1.1}, "250 °C": {"prefactor_THz": 22.0, "log10_of_the_rate_per_second": {"r²SCAN": 6.5, "HSE06": 5.7, "DD-PBE0": 5.6, "HISS": 4.5, "HSE06, relaxed": 5.8}, "range_in_decades": 2.0, "H's_rate_over_D's": 1.0}, "400 °C": {"prefactor_THz": 21.0, "log10_of_the_rate_per_second": {"r²SCAN": 8.0, "HSE06": 7.4, "DD-PBE0": 7.3, "HISS": 6.4, "HSE06, relaxed": 7.5}, "range_in_decades": 1.5, "H's_rate_over_D's": 1.0}}}, {"hop": "from H on metal to a hydroxyl", "saddles_on_the_way": 1, "H_moves_Å": [2.39], "film's_change": {"furthest_move": "Ga by 0.66 Å", "move_over_0.5_Å": "1 Ga", "bonds_broken": "1 Ga–O"}, "saddle": {"its_unstable_mode_moves_most": "H", "hydrogen": [{"nearest_O_Å": 1.475, "its_metals": "Ga at 1.70 Å (3 O), Zn at 2.11 Å (4 O)", "Bader_charge_e": -0.07}], "atoms_within_3.5_Å_of_the_moving_H_xyz": "H 0.00 0.00 0.00; O -1.41 0.42 0.12; Ga 0.85 0.10 -1.47; Zn -1.18 -0.96 1.47; O 1.23 1.95 -1.16; O -0.51 -0.55 -2.52; In 2.04 1.53 0.84; Zn -1.24 2.36 0.47; Zn -2.28 -0.23 -1.62; O -0.35 -2.62 1.01; O 0.34 2.44 1.70; O 0.03 -0.40 3.09; In 1.60 -2.72 0.37", "imaginary_wavenumber_cm⁻¹": 1236}, "end": {"hydrogen_is": "a hydroxyl", "hydrogen": [{"nearest_O_Å": 0.972, "next_O_Å": 2.18, "between_those_O_Å": 3.1, "nearest_O's_metals": "Zn at 2.00 Å (4 O), Zn at 2.06 Å (4 O), Zn at 2.26 Å (4 O)", "Bader_charge_e": 0.54}], "trapped_electrons": {"of_the_highest_filled_level": "Ga with 3 O has 22% (and gains 0.78 e), In with 5 O has 12% (and gains 0.36 e)", "closest_of_those_metals": "Ga–In at 2.77 Å, against 3.55 in the perfect film"}}, "end_over_the_start_eV": {"r²SCAN": 0.39, "HSE06": 0.27, "DD-PBE0": 0.28, "HISS": 0.38, "HSE06, relaxed": 0.25}, "barrier_eV": {"r²SCAN": 1.47, "HSE06": 1.55, "DD-PBE0": 1.57, "HISS": 1.78, "HSE06, relaxed": 1.54}, "barrier's_range_across_methods": {"eV": 0.31, "percent_of_their_mean": 19}, "zero-point_change_eV": -0.06, "rates": {"100 °C": {"prefactor_THz": 300.0, "log10_of_the_rate_per_second": {"r²SCAN": -5.4, "HSE06": -6.4, "DD-PBE0": -6.8, "HISS": -9.5, "HSE06, relaxed": -6.4}, "range_in_decades": 4.1, "H's_rate_over_D's": 3.3}, "250 °C": {"prefactor_THz": 120.0, "log10_of_the_rate_per_second": {"r²SCAN": -0.1, "HSE06": -0.8, "DD-PBE0": -1.1, "HISS": -3.0, "HSE06, relaxed": -0.8}, "range_in_decades": 2.9, "H's_rate_over_D's": 2.0}, "400 °C": {"prefactor_THz": 86.0, "log10_of_the_rate_per_second": {"r²SCAN": 2.9, "HSE06": 2.3, "DD-PBE0": 2.2, "HISS": 0.6, "HSE06, relaxed": 2.4}, "range_in_decades": 2.3, "H's_rate_over_D's": 1.7}}}, {"hop": "from H on metal to a hydroxyl", "saddles_on_the_way": 1, "H_moves_Å": [2.73], "film's_change": {"furthest_move": "Ga by 0.59 Å", "move_over_0.5_Å": "1 Ga", "bonds_broken": "1 Ga–O"}, "saddle": {"its_unstable_mode_moves_most": "H", "hydrogen": [{"nearest_O_Å": 1.444, "next_O_Å": 2.51, "between_those_O_Å": 2.98, "nearest_O's_metals": "Zn at 1.94 Å (4 O), Zn at 1.97 Å (4 O), In at 2.24 Å (6 O)", "its_metals": "Ga at 1.69 Å (3 O), Zn at 2.20 Å (4 O)", "Bader_charge_e": -0.01}], "atoms_within_3.5_Å_of_the_moving_H_xyz": "H 0.00 0.00 0.00; O 0.69 0.27 -1.24; Ga -1.53 0.62 0.34; Zn 1.43 -1.47 -0.79; O -0.71 2.38 0.32; O -0.24 -2.56 -0.66; O -2.43 -0.09 -1.12; O 1.90 1.76 0.81; In -0.22 -2.17 1.61; O 1.82 -1.63 1.19; In 1.03 2.47 -1.05; In 0.25 2.07 2.23; Zn 0.58 -0.17 -3.16; In -1.80 -1.96 -1.98; Zn 3.27 0.50 0.62", "imaginary_wavenumber_cm⁻¹": 1292}, "end": {"hydrogen_is": "a hydroxyl", "hydrogen": [{"nearest_O_Å": 0.985, "next_O_Å": 1.85, "between_those_O_Å": 2.82, "nearest_O's_metals": "Zn at 2.00 Å (4 O), Zn at 2.01 Å (4 O), In at 2.31 Å (6 O)", "Bader_charge_e": 0.59}], "trapped_electrons": {"of_the_highest_filled_level": "Ga with 3 O has 24% (and gains 0.86 e), In with 5 O has 10% (and gains 0.28 e)", "closest_of_those_metals": "Ga–In at 2.92 Å, against 3.55 in the perfect film"}}, "end_over_the_start_eV": {"r²SCAN": 0.37, "HSE06": 0.31, "DD-PBE0": 0.33, "HISS": 0.46, "HSE06, relaxed": 0.31}, "barrier_eV": {"r²SCAN": 1.56, "HSE06": 1.62, "DD-PBE0": 1.65, "HISS": 1.84, "HSE06, relaxed": 1.63}, "barrier's_range_across_methods": {"eV": 0.28, "percent_of_their_mean": 17}, "zero-point_change_eV": -0.06, "rates": {"100 °C": {"prefactor_THz": 390.0, "log10_of_the_rate_per_second": {"r²SCAN": -6.5, "HSE06": -7.3, "DD-PBE0": -7.7, "HISS": -10.3, "HSE06, relaxed": -7.4}, "range_in_decades": 3.7, "H's_rate_over_D's": 3.6}, "250 °C": {"prefactor_THz": 140.0, "log10_of_the_rate_per_second": {"r²SCAN": -0.9, "HSE06": -1.5, "DD-PBE0": -1.7, "HISS": -3.6, "HSE06, relaxed": -1.5}, "range_in_decades": 2.7, "H's_rate_over_D's": 2.0}, "400 °C": {"prefactor_THz": 98.0, "log10_of_the_rate_per_second": {"r²SCAN": 2.3, "HSE06": 1.8, "DD-PBE0": 1.7, "HISS": 0.2, "HSE06, relaxed": 1.8}, "range_in_decades": 2.1, "H's_rate_over_D's": 1.7}}}]}], "note_on_the_runs": "A run of rough relaxations has up to four, with the time of all and the steps of the longest.", "run_times": ["rough r²SCAN relaxations of a search, in our DFT code, 9 runs (162 atoms): 203 to 461 s each on 8 vCPUs (AMD EPYC).", "rough r²SCAN bands, with their saddles and descents, in our DFT code, 23 runs (162 atoms): 86 to 1,414 s each on 8 vCPUs (AMD EPYC, Intel Xeon).", "r²SCAN saddle search and single point, in our DFT code, 3 runs (162 atoms): 214 to 759 s each on 8 vCPUs (AMD EPYC, Intel Xeon).", "single points in HSE06, DD-PBE0, HISS, with the search for lower states, in our DFT code, 6 runs (162 atoms): 41 to 49 s each on one H100.", "HSE06 saddle search and single point, in our DFT code, 3 runs (162 atoms): 30 to 40 s each on one H100.", "r²SCAN relaxation and single point, in our DFT code, 3 runs (162 atoms): 616 to 674 s each on 8 vCPUs (Intel Xeon).", "HSE06 relaxation and single point, in our DFT code, 3 runs (162 atoms): 24 to 34 s each on one H100.", "the whole cell's rough r²SCAN force constants, by finite differences, in our DFT code, 5 runs (162 atoms): 173 to 184 s each on one H100.", "single points in r²SCAN, HSE06, DD-PBE0, HISS, with the search for lower states, in our DFT code, 2 runs (162 atoms): 40 to 41 s each on one H100."]}